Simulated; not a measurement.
{"formula": "La3Sc2S7", "space_group": "Cm", "property": "plasma frequency and Fermi velocity", "method": {"name": "r²SCAN", "program": "The DFT code and BoltzTraP2 26.3.1", "known_error": "In our tests on 28 metals, its plasma frequencies missed the measured ones by 13% in the median and were mostly too high, most of all in the magnets Fe and FeSn, at 1.7 and 2.6 times the measured."}, "notes": ["BoltzTraP2 interpolated the bands from 614 irreducible k-points. The sums over the Fermi surface are at 300 K, without spin–orbit coupling. The plasma frequency is Drude's, unscreened. All electrons are taken to have one mean free path λ, which isn't calculated. Correlations that make electrons heavier are left out."], "caution": "The crystal's structure or ground state is in some doubt; see the notes after the results.", "values": {"plasma_frequency_eV": 1.95, "rms_fermi_velocity_1e5_m_per_s": 5.05, "resistivity_times_mean_free_path_1e-16_ohm_m2": 66.3, "lowest_plasma_frequency_eV": 0.7, "highest_plasma_frequency_eV": 2.95, "resistivity_times_mean_free_path_along_best_axis_1e-16_ohm_m2": 30.3, "resistivity_times_mean_free_path_along_worst_axis_1e-16_ohm_m2": 468}, "structure": {"cell": {"a": 12.622, "b": 3.897, "c": 11.829, "beta": 104.9}, "sites": [["La", "2a", 0, 0, 0], ["La", "2a", 0.1845, 0, 0.7528], ["La", "2a", 0.5787, 0, 0.3718], ["Sc", "2a", 0.7791, 0, 0.1595], ["Sc", "2a", 0.882, 0, 0.567], ["S", "2a", 0.1618, 0, 0.2193], ["S", "2a", 0.235, 0, 0.5203], ["S", "2a", 0.3935, 0, 0.1061], ["S", "2a", 0.5288, 0, 0.6147], ["S", "2a", 0.6481, 0, 0.9394], ["S", "2a", 0.8575, 0, 0.7735], ["S", "2a", 0.9084, 0, 0.3618]], "relaxed_in": "r²SCAN", "starting_structure": "a guess, made by putting other elements into another crystal's structure, and relaxing or resizing it with learned potentials"}, "ground_state": {"method": "r²SCAN", "program": "dft", "energy_above_hull_meV_per_atom": 17, "magnetic_order": "none"}, "notes_on_the_results": {"notes": ["The plasma frequency is 2.95 eV along b, 1.50 at 3° from a and 0.70 at 3° from the normal to the ab plane, with a root mean square of 1.95. On their own k-mesh, these sums have 0.13 states per eV and atom at the Fermi level.", "The resistivity times λ is 30.3 × 10⁻¹⁶ Ω m² along b, 98.8 at 2° from a and 468 at 2° from the normal to the ab plane, with a harmonic mean of 66.3.", "The remaining notes are on the crystal's structure and ground state.", "Learned potentials relaxed some other structures of this formula and put them higher, and DFT didn't calculate them, so one may still be lower."]}, "run_times": {"this_property": ["r²SCAN single point with band energies, 5 runs (12 atoms, 160 k-points): from 19 s (bands at 257 k-points) to 52 s (bands at 614 k-points) on 16 vCPUs (AMD EPYC), summing to 2.5 min.", "BoltzTraP2, band interpolation and Boltzmann transport, 3 runs (12 atoms, 3 bands): from 2 s (82 irreducible k-points) to 4 s (614 irreducible k-points) on 4 vCPUs (AMD EPYC), summing to 8 s.", "Together these used 40 vCPU-minutes."]}}